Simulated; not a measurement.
{"series": "OH replaced by X (1.5 per nm², or 2/3 for each (1×1) cell of the unreconstructed face), on hydroxylated monoclinic ZrO₂(-111), with 4.5 bridging OH per nm²", "what_changes": "the halogen X", "about": "These values are gathered from the members' own records, and the series may have further members that aren't given here. A pair of members is compared in the methods that have both. The methods disagree on it if two put it in opposite orders, each by more than any stated margin, and it's otherwise too close to tell if one is within that margin. Signs are counted likewise. A percentage is null where the mean size is within the margin. Agreement between methods doesn't show that they're right.", "quantities": [{"quantity": "the mean energy of OH(surface) + HX(g) → X(surface) + H₂O(g), in eV", "methods_and_checks": ["r²SCAN+rVV10, on the lowest structures that a search on learned potentials and DFT's relaxations found. A mean or a change counts from the starting surface. RPBE, rev-vdW-DF2 and HSE06 are single points on the r²SCAN+rVV10 structures and lattice, and of those only rev-vdW-DF2 has dispersion. The cell keeps the untreated lattice, so a modified layer can be strained. Energies have no zero-point, thermal or spin–orbit terms, and none is a barrier. These values haven't been checked against measurements."], "members": [{"member": "F", "note": "The added atoms lie on the surface, and break none of its back bonds.", "r²SCAN+rVV10": -0.56, "RPBE": -0.62, "rev-vdW-DF2": -0.52, "HSE06": -0.57}, {"member": "Cl", "note": "The added atoms lie on the surface, and break none of its back bonds.", "r²SCAN+rVV10": -0.62, "RPBE": -0.52, "rev-vdW-DF2": -0.56, "HSE06": -0.63}, {"member": "Br", "note": "The added atoms lie on the surface, and break none of its back bonds.", "r²SCAN+rVV10": -0.72, "RPBE": -0.58, "rev-vdW-DF2": -0.64, "HSE06": -0.72}], "agreement": {"margin": 0.03, "all methods": {"on_each_member's_sign": {"agree": 3, "disagree": 0}, "on_each_pair's_order": {"agree": 1, "disagree": 2}}, "RPBE against r²SCAN+rVV10": {"on_each_member's_sign": {"agree": 3, "disagree": 0}, "on_each_pair's_order": {"agree": 1, "disagree": 2}, "mean_difference": 0.06, "mean_absolute_difference_as_percent_of_the_mean_size": 15.8, "mean_absolute_difference_in_changes_between_members_as_percent_of_their_mean_size": 125.0}, "rev-vdW-DF2 against r²SCAN+rVV10": {"on_each_member's_sign": {"agree": 3, "disagree": 0}, "on_each_pair's_order": {"agree": 3, "disagree": 0}, "mean_difference": 0.06, "mean_absolute_difference_as_percent_of_the_mean_size": 9.5, "mean_absolute_difference_in_changes_between_members_as_percent_of_their_mean_size": 25.0}, "HSE06 against r²SCAN+rVV10": {"on_each_member's_sign": {"agree": 3, "disagree": 0}, "on_each_pair's_order": {"agree": 3, "disagree": 0}, "mean_difference": -0.00667, "mean_absolute_difference_as_percent_of_the_mean_size": 1.1, "mean_absolute_difference_in_changes_between_members_as_percent_of_their_mean_size": 6.3}}}, {"quantity": "the rise of the vacuum level over the slab's inside, in eV", "methods_and_checks": ["r²SCAN+rVV10, on the lowest structures that a search on learned potentials and DFT's relaxations found. A mean or a change counts from the starting surface. RPBE, rev-vdW-DF2 and HSE06 are single points on the r²SCAN+rVV10 structures and lattice, and of those only rev-vdW-DF2 has dispersion. The cell keeps the untreated lattice, so a modified layer can be strained. Energies have no zero-point, thermal or spin–orbit terms, and none is a barrier. These values haven't been checked against measurements."], "members": [{"member": "F", "r²SCAN+rVV10": 0.14, "RPBE": 0.14, "rev-vdW-DF2": 0.14, "HSE06": 0.15}, {"member": "Cl", "r²SCAN+rVV10": 0.57, "RPBE": 0.58, "rev-vdW-DF2": 0.55, "HSE06": 0.58}, {"member": "Br", "r²SCAN+rVV10": 0.73, "RPBE": 0.73, "rev-vdW-DF2": 0.68, "HSE06": 0.74}], "agreement": {"margin": 0.03, "all methods": {"on_each_member's_sign": {"agree": 3, "disagree": 0}, "on_each_pair's_order": {"agree": 3, "disagree": 0}}, "RPBE against r²SCAN+rVV10": {"on_each_member's_sign": {"agree": 3, "disagree": 0}, "on_each_pair's_order": {"agree": 3, "disagree": 0}, "mean_difference": 0.00333, "mean_absolute_difference_as_percent_of_the_mean_size": 0.7, "mean_absolute_difference_in_changes_between_members_as_percent_of_their_mean_size": 1.7}, "rev-vdW-DF2 against r²SCAN+rVV10": {"on_each_member's_sign": {"agree": 3, "disagree": 0}, "on_each_pair's_order": {"agree": 3, "disagree": 0}, "mean_difference": -0.0233, "mean_absolute_difference_as_percent_of_the_mean_size": 4.9, "mean_absolute_difference_in_changes_between_members_as_percent_of_their_mean_size": 8.5}, "HSE06 against r²SCAN+rVV10": {"on_each_member's_sign": {"agree": 3, "disagree": 0}, "on_each_pair's_order": {"agree": 3, "disagree": 0}, "mean_difference": 0.01, "mean_absolute_difference_as_percent_of_the_mean_size": 2.1, "mean_absolute_difference_in_changes_between_members_as_percent_of_their_mean_size": 0.0}}}]}